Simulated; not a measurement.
{"formula": "LaCmZr2O7", "space_group": "Imma", "property": "magnetic ground state among collinear orders", "method": {"name": "r²SCAN", "program": "dft", "known_error": "On compounds of Ce, Yb and the actinides in our tests, it told rightly whether a magnet has a net moment or is an antiferromagnet in 29 of 41, and gave moments to 30 of 43 that have no magnetic order."}, "notes": ["The moments are spins alone, and a site's is that within a sphere whose radius is about 0.4 of its atom's shortest bond.", "The values with spin–orbit coupling rest on a further run, with no atom moved and the spins started along c. All the others leave it out.", "Nearly all the compounds of Cm from which the hull is built are copies of like elements' compounds, so a missing competing phase is likelier than usual.", "The gap in r²SCAN is typically 20 to 30% too narrow, by our tests.", "With spin–orbit coupling a gap in r²SCAN is usually too narrow, so it needn't be nearer the real one than the gap without."], "caution": "Some of these results are doubtful; see the notes after them.", "structure": {"cell": {"a": 7.6, "b": 7.594, "c": 10.746}, "sites": [["La", "4a", 0, 0, 0], ["Cm", "4c", 0.25, 0.25, 0.25], ["Zr", "4b", 0, 0, 0.5], ["Zr", "4d", 0.25, 0.25, 0.75], ["O", "4e", 0, 0.25, 0.1294], ["O", "4e", 0, 0.25, 0.4166], ["O", "4e", 0, 0.25, 0.8329], ["O", "16j", 0.2073, 0.0406, 0.6259]], "relaxed_in": "r²SCAN", "starting_structure": "a guess, made by putting other elements into another crystal's structure, with its cell estimated from like compounds, by learned potentials and a fit to DFT's volumes"}, "values": {"magnetic_order": "antiferromagnetic", "kind_of_order_is_decided_in_this_method": true, "net_moment_μB_per_formula_unit": 0.0, "site_moments_μB": {"Cm": [6.36, -6.36]}, "with_spin_orbit": {"sizes_of_spin_moments_μB": {"Cm": 6.18}}, "without_it_on_the_same_k_points": {"sizes_of_spin_moments_μB": {"Cm": 6.36}}, "list_of_orders": [{"order": "spins opposed in all of the Cm–Cm pairs at 3.80 Å and half at 6.58 Å", "energy_meV_per_magnetic_atom": -7.5}, {"order": "the ground state's order (spins opposed in all of the Cm–Cm pairs at 3.80 Å and all at 6.58 Å)", "energy_meV_per_magnetic_atom": -7.4}, {"order": "spins opposed in all of the Cm–Cm pairs at 3.80 Å and none at 6.58 Å", "energy_meV_per_magnetic_atom": -7.4}, {"order": "spins opposed in half of the Cm–Cm pairs at 3.80 Å and half at 6.58 Å", "energy_meV_per_magnetic_atom": -3.8}, {"order": "parallel spins", "energy_meV_per_magnetic_atom": 0}]}, "ground_state": {"method": "r²SCAN", "program": "dft", "energy_above_hull_meV_per_atom": 0}, "notes_on_the_results": {"notes": ["By their coarse meshes of k-points, the list's energies can be several meV off.", "Spins are opposed in all of the Cm–Cm pairs at 3.80 Å. The spins form alternating (101) layers, 3.1 Å apart.", "This is the lowest state found from seven collinear starts. The list's distances and energies, per Cm, are from rougher runs with fewer k-points, on the structure relaxed from parallel spins. With the full k-points, and relaxed only where that promised a gain, this state lies 7.4 meV per Cm below parallel spins. Relaxing this order promised next to no gain, so its structure is the one to which the parallel start relaxed. The order that is lowest in the list has no final run to set against this one, so the pattern of the opposed spins is in doubt. The list leaves out further states, from −0.1 up."]}}